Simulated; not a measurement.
{"series": "Adsorption of iPrOH on NHx-ended nitrides", "what_changes": "the nitride", "about": "These values are gathered from the members' own records, and the series may have further members that aren't given here. A pair of members is compared in the methods that have both. The methods disagree on it if two put it in opposite orders, each by more than any stated margin, and it's otherwise too close to tell if one is within that margin. Signs are counted likewise. A percentage is null where the mean size is within the margin. Agreement between methods doesn't show that they're right.", "quantities": [{"quantity": "adsorption energy, in eV", "methods_and_checks": ["Plane-wave PAW DFT, with one adsorbate in a periodic slab's cell. A learned potential proposed the poses, r²SCAN+rVV10 relaxed the best, and the other functionals took its lowest structure, which they relaxed again on metals and left as it was elsewhere, so another form may be lower in them. Each value is for the lowest structure found in which the adsorbate stays whole, counted from the clean slab and the free adsorbate, and is negative for binding. A member that reacted in every start, or in effect in its lowest structure, is missing. Reactions weren't searched for and no barrier was calculated, so a member with no remark on a lower product may be only metastable too. Members can also differ in their cell, as each one's coverage shows, and unlike surfaces in their slab's thickness and in how fully they're ended."], "members": [{"member": "AlN(0001), with NH₂ on three in four of the top Al atoms and NH₃ on the rest", "note": "1.0 per nm²; hydrogen-bonded; its class is unchecked against measurements", "r²SCAN+rVV10": -0.52, "rev-vdW-DF2": -0.45, "RPBE-D3": -0.48, "HSE06-D3": -0.5, "ωB97M-V": -0.51}, {"member": "β-Si₃N₄(0001) with 6.0 NH₂ and 6.0 NH per nm²", "note": "0.7 per nm²; hydrogen-bonded; its class is unchecked against measurements", "r²SCAN+rVV10": -0.59, "rev-vdW-DF2": -0.54, "RPBE-D3": -0.6, "HSE06-D3": -0.58, "ωB97M-V": -0.57}, {"member": "TiN(111), with a full layer of NH in the places of the next N", "note": "1.1 per nm²; hydrogen-bonded; its class is unchecked against measurements", "r²SCAN+rVV10": -0.53, "rev-vdW-DF2": -0.44, "vdW-DF2": -0.4}, {"member": "GaN(0001), with NH₂ on three in four of the top Ga atoms and NH₃ on the rest", "note": "1.0 per nm²; hydrogen-bonded; its class is unchecked against measurements", "r²SCAN+rVV10": -0.52, "rev-vdW-DF2": -0.44, "RPBE-D3": -0.44, "HSE06-D3": -0.5, "ωB97M-V": -0.49}, {"member": "θ-TaN(0001), with a full layer of NH in the places of the next N", "note": "1.1 per nm²; hydrogen-bonded; its class is unchecked against measurements", "r²SCAN+rVV10": -0.52, "rev-vdW-DF2": -0.42, "vdW-DF2": -0.4}], "agreement": {"margin": 0.05, "all methods": {"on_each_member's_sign": {"agree": 5, "disagree": 0}, "on_each_pair's_order": {"agree": 4, "disagree": 0, "too_close_to_tell": 6}}, "rev-vdW-DF2 against r²SCAN+rVV10": {"on_each_member's_sign": {"agree": 5, "disagree": 0}, "on_each_pair's_order": {"agree": 4, "disagree": 0, "too_close_to_tell": 6}, "mean_difference": 0.078, "mean_absolute_difference_as_percent_of_the_mean_size": 14.6, "mean_absolute_difference_in_changes_between_members_as_percent_of_their_mean_size": null}, "RPBE-D3 against r²SCAN+rVV10": {"on_each_member's_sign": {"agree": 3, "disagree": 0}, "on_each_pair's_order": {"agree": 2, "disagree": 0, "too_close_to_tell": 1}, "mean_difference": 0.0367, "mean_absolute_difference_as_percent_of_the_mean_size": 8.0, "mean_absolute_difference_in_changes_between_members_as_percent_of_their_mean_size": null}, "HSE06-D3 against r²SCAN+rVV10": {"on_each_member's_sign": {"agree": 3, "disagree": 0}, "on_each_pair's_order": {"agree": 2, "disagree": 0, "too_close_to_tell": 1}, "mean_difference": 0.0167, "mean_absolute_difference_as_percent_of_the_mean_size": 3.1, "mean_absolute_difference_in_changes_between_members_as_percent_of_their_mean_size": null}, "ωB97M-V against r²SCAN+rVV10": {"on_each_member's_sign": {"agree": 3, "disagree": 0}, "on_each_pair's_order": {"agree": 2, "disagree": 0, "too_close_to_tell": 1}, "mean_difference": 0.02, "mean_absolute_difference_as_percent_of_the_mean_size": 3.7, "mean_absolute_difference_in_changes_between_members_as_percent_of_their_mean_size": null}, "vdW-DF2 against r²SCAN+rVV10": {"on_each_member's_sign": {"agree": 2, "disagree": 0}, "on_each_pair's_order": {"agree": 0, "disagree": 0, "too_close_to_tell": 1}, "mean_difference": 0.125, "mean_absolute_difference_as_percent_of_the_mean_size": 23.8, "mean_absolute_difference_in_changes_between_members_as_percent_of_their_mean_size": null}}}]}